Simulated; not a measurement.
{"formula": "Fr5AgO2Te", "space_group": "P4/mmm", "property": "Bader charges", "method": {"name": "r²SCAN+rVV10, with Bader's analysis of the density", "program": "our DFT code", "known_error": "In our tests on over 100 crystals, our DFT code's and VASP's mean charges of an element differed by 0.01 e in the median, and by about 0.3 e at most, in perchlorates, where our DFT code's match a calculation with all the electrons."}, "notes": ["A Bader charge is not an oxidation state: in a salt it's usually smaller, and in an alloy it also counts how the atoms share the space.", "Our own script averages the atoms' charges, and gives any maximum of the density on a bond between two like atoms of a non-metal or metalloid to those atoms.", "The values leave out spin–orbit coupling.", "The remaining notes are on the crystal's structure and ground state.", "Nearly all the compounds of Fr from which the hull is built are copies of like elements' compounds, so a missing competing phase is likelier than usual.", "r²SCAN+rVV10 puts Cu's and Ag's filled d levels too high, so such a compound's gap is typically 0.6 to 1.1 eV too narrow, and can close."], "structure": {"cell": {"a": 6.039, "c": 9.945}, "sites": [["Fr", "1a", 0, 0, 0], ["Fr", "4i", 0, 0.5, 0.2688], ["Ag", "1b", 0, 0, 0.5], ["O", "2g", 0, 0, 0.298], ["Te", "1c", 0.5, 0.5, 0]], "relaxed_in": "r²SCAN+rVV10", "starting_structure": "a guess, made by putting other elements into another crystal's structure, with its cell estimated from like compounds, by learned potentials and a fit to DFT's volumes"}, "values": {"mean_charges_e": {"Fr": 0.76, "Ag": 0.2, "O": -1.29, "Te": -1.41}, "mean_basin_volumes_Å3": {"Fr": 43.0, "Ag": 33.0, "O": 16.7, "Te": 61.5}}, "ground_state": {"method": "r²SCAN+rVV10", "program": "our DFT code", "energy_above_hull_meV_per_atom": 27, "magnetic_order": "none"}, "notes_on_the_results": {"notes": ["The basins leave out 5% of the cell, where the density is under 0.001 electrons per bohr³."]}, "run_times": {"this_property": ["Our DFT code, r²SCAN+rVV10 single point with Bader charges (9 atoms, 100 k-points): 20 s on 4 vCPUs (AMD EPYC)."]}}